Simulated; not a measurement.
{"formula": "GaMo3Te3", "space_group": "P6_3/m", "property": "plasma frequency and Fermi velocity", "method": {"name": "r²SCAN+rVV10", "program": "The DFT code and BoltzTraP2 26.3.1", "known_error": "In our tests on 28 metals, its plasma frequencies missed the measured ones by 13% in the median and were mostly too high, most of all in the magnets Fe and FeSn, at 1.7 and 2.6 times the measured."}, "caution": "Some of these results are doubtful; see the notes after them.", "values": {"plasma_frequency_eV": null, "rms_fermi_velocity_1e5_m_per_s": null, "resistivity_times_mean_free_path_1e-16_ohm_m2": null}, "structure": {"cell": {"a": 9.212, "c": 4.584}, "sites": [["Ga", "2c", "1/3", "2/3", 0.25], ["Mo", "6h", 0.0386, 0.181, 0.25], ["Te", "6h", 0.3873, 0.3049, 0.25]], "relaxed_in": "r²SCAN+rVV10", "starting_structure": "a guess, made by putting other elements into another crystal's structure, and relaxing or resizing it with learned potentials"}, "ground_state": {"method": "r²SCAN+rVV10", "program": "dft", "energy_above_hull_meV_per_atom": 83, "magnetic_order": "none"}, "notes_on_the_results": {"notes": ["The sums over the Fermi surface are at 300 K, without spin–orbit coupling. The plasma frequency is Drude's, unscreened. All electrons are taken to have one mean free path λ, which isn't calculated. Correlations that make electrons heavier are left out. The figures below failed a check, so they are only a guide, and aren't given as values.", "The plasma frequency is 0.22 eV in the ab plane and 2.04 along c, with a root mean square of 1.19. The root-mean-square velocity is 5.16 × 10⁵ m/s. On their own k-mesh, these sums have 0.049 states per eV and atom at the Fermi level.", "The resistivity times λ is 4300 × 10⁻¹⁶ Ω m² in the ab plane and 70.3 along c, with a harmonic mean of 204. A product of over 999 isn't given as a value, since it is only rough, and the k-mesh's noise can make it far too low.", "These figures aren't settled: between the two densest k-meshes that were used, the lowest, the middle and the highest plasma frequency differ by 0.00, 0.00 and 0.29 eV, and their root mean square by 14%.", "These figures fail our check of the slopes at some points, where the interpolated ones are about 25% too shallow.", "The remaining notes are on the crystal's structure and ground state.", "The ground state's bands, in r²SCAN+rVV10, touch or overlap only slightly, and that functional can close a real gap."]}, "run_times": {"this_property": ["r²SCAN+rVV10 single point with band energies, 26 runs (14 atoms, 112 k-points): from 15 s (bands at 72 k-points) to 3.2 min (bands at 1,152 k-points) on 16 vCPUs, summing to 32 min.", "BoltzTraP2, band interpolation and Boltzmann transport, 5 runs (14 atoms): from 3 s (3 bands, 30 irreducible k-points) to 12 s (5 bands, 1,428 irreducible k-points) on 4 vCPUs (Intel Xeon), summing to 24 s.", "BoltzTraP2, band interpolation and Boltzmann transport, 2 runs (14 atoms, 5 bands): 63 s (4,089 irreducible k-points) and 9.4 min (11,521 irreducible k-points) on 32 vCPUs (AMD EPYC).", "Together these used 14 vCPU-hours."]}}